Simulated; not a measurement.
{"formula": "Ba4ZnIr3O12", "space_group": "R-3m", "property": "Bader charges", "method": {"name": "r²SCAN, with Bader's analysis of the density", "program": "our DFT code", "known_error": "In our tests on over 100 crystals, our DFT code's and VASP's mean charges of an element differed by 0.01 e in the median, and by about 0.3 e at most, in perchlorates, where our DFT code's match a calculation with all the electrons."}, "notes": ["Sites are numbered by element in the order of the structure's list, and are given only where an element's atoms differ by 0.05 e or more.", "A Bader charge is not an oxidation state: in a salt it's usually smaller, and in an alloy it also counts how the atoms share the space.", "Our own script averages the atoms' charges, and gives any maximum of the density on a bond between two like atoms of a non-metal or metalloid to those atoms.", "Electrons between the atoms, as in an electride, count as an atom's unless the density has a maximum there.", "The values leave out spin–orbit coupling.", "The remaining notes are on the crystal's structure and ground state.", "Without a U, r²SCAN can turn an insulating oxide or halide with moments into a metal.", "The magnetic orders were compared without spin–orbit coupling, which is strong on Ir, and can change which is lowest.", "r²SCAN can give a metal moments that are too large, or that the real one lacks, and can choose the wrong order."], "caution": "The crystal's structure or ground state is in some doubt; see the notes after the results.", "structure": {"cell": {"a": 5.776, "c": 28.892}, "sites": [["Ba", "6c", 0, 0, 0.1235], ["Ba", "6c", 0, 0, 0.291], ["Zn", "3a", 0, 0, 0], ["Ir", "3b", 0, 0, 0.5], ["Ir", "6c", 0, 0, 0.4114], ["O", "18h", 0.1568, 0.8432, 0.456], ["O", "18h", 0.1619, 0.8381, 0.6254]], "relaxed_in": "r²SCAN", "starting_structure": "a guess, made by putting other elements into another crystal's structure, and relaxing or resizing it with learned potentials"}, "values": {"mean_charges_e": {"Ba": 1.63, "Zn": 1.45, "Ir": 1.79, "O": -1.11}, "charges_of_unlike_sites_e": {"Ir1": 1.61, "Ir2": 1.89, "O1": -1.08, "O2": -1.15}, "mean_basin_volumes_Å3": {"Ba": 22.2, "Zn": 8.3, "Ir": 11.2, "O": 12.3}}, "ground_state": {"method": "r²SCAN", "program": "our DFT code", "energy_above_hull_meV_per_atom": 2, "magnetic_order": "antiferromagnetic"}, "notes_on_the_results": {"notes": ["The remaining notes are on the crystal's structure and ground state.", "The Ir ions lie on a symmetry axis and, by a rough count from the net moment, may have their d level partly filled. Uniform strains that split it led to no clearly lower state, but no run started from a Jahn–Teller distortion that alternates from ion to ion. So r²SCAN could have missed a gap that needs such a distortion, or an order of the orbitals or charges."]}, "run_times": {"this_property": ["Our DFT code, r²SCAN single point with Bader charges (20 atoms, 392 k-points, spin-polarised): 87 s on 16 vCPUs (Intel Xeon)."]}}